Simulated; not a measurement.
{"formula": "Fr2AgBr5", "space_group": "I4mm", "property": "band gap", "method": {"name": "HSE06, without phonons or spin–orbit coupling, but for the values that name the coupling", "program": "dft", "known_error": "In our tests on 80 compounds of Cu or Ag, HSE06 missed the measured gap by 0.35 eV on average, and was usually too narrow."}, "notes": ["The change that spin–orbit coupling makes to the gap is from HSE06 made self-consistent with it.", "Coordinates of k are in the reciprocal axes of the conventional cell.", "The remaining notes are on the crystal's structure and ground state.", "Nearly all the compounds of Fr from which the hull is built are copies of like elements' compounds, so a missing competing phase is likelier than usual."], "values": {"band_gap_eV": 0.94, "gap_type": "indirect", "valence_top_at": "Γ", "conduction_bottom_at": "zone-boundary point k = (0.5, 0.5, 0.5)", "least_direct_gap_eV": 1.11, "least_direct_gap_at": "Γ", "band_gap_with_spin_orbit_eV": 0.81, "least_direct_gap_with_spin_orbit_eV": 0.98}, "structure": {"cell": {"a": 7.694, "c": 10.308}, "sites": [["Fr", "4b", 0, 0.5, 0], ["Ag", "2a", 0, 0, 0.2248], ["Br", "2a", 0, 0, 0.9365], ["Br", "8c", 0.2299, 0.2299, 0.2525]], "relaxed_in": "r²SCAN+rVV10", "starting_structure": "a guess, made by putting other elements into another crystal's structure, with its cell estimated from like compounds, by learned potentials and a fit to DFT's volumes"}, "ground_state": {"method": "r²SCAN+rVV10", "program": "dft", "energy_above_hull_meV_per_atom": 65, "band_gap_eV": 0.58, "band_gap_with_spin_orbit_eV": 0.47, "magnetic_order": "none"}, "run_times": {"this_property": ["HSE06 single point with band energies (8 atoms, 75 k-points, bands at 5 k-points): 16 s on 32 vCPUs (AMD EPYC).", "HSE06 single point with band energies (8 atoms, 16 k-points, bands at 3 k-points): 16 s on 16 vCPUs (Intel Xeon).", "HSE06 single point (8 atoms, 75 k-points): 10 s on 16 vCPUs (AMD EPYC).", "HSE06+SOC single point with band energies (8 atoms, 16 k-points, bands at 3 k-points): 3.4 min on 32 vCPUs (AMD EPYC).", "Together these used 2.0 vCPU-hours."]}}